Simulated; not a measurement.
{"formula": "MnSb2Te4", "space_group": "C2/m", "property": "effective masses", "method": {"name": "r²SCAN+rVV10 without spin–orbit coupling or phonons, as the bare bands' conductivity masses, averaged over each edge's carriers at 300 K", "program": "The DFT code and BoltzTraP2 26.3.1", "known_error": "We have no test on magnets, whose masses depend strongly on the functional."}, "notes": ["A carrier's mass is the harmonic mean over directions.", "The distance to the next band is the least at one k-point, among the states within 0.1 eV of the edge.", "Spin–orbit coupling on its heavy atoms can change the masses markedly.", "The moments are held in their order, which a real crystal may have lost at 300 K. Another order, even of nearly the same energy, can halve or double a heavy mass.", "The remaining notes are on the crystal's structure and ground state.", "Without a U, the gap in r²SCAN+rVV10 of a compound with moments on an open d shell can be several times too narrow.", "r²SCAN+rVV10 can choose the wrong magnetic order, or give one to a crystal that really has none."], "caution": "The crystal's structure or ground state is in some doubt; see the notes after the results.", "structure": {"cell": {"a": 14.109, "b": 4.247, "c": 16.138, "beta": 115.37}, "sites": [["Mn", "2a", 0, 0, 0], ["Mn", "2d", 0, 0.5, 0.5], ["Sb", "4i", 0.1507, 0, 0.3789], ["Sb", "4i", 0.2229, 0, 0.8666], ["Te", "4i", 0.1571, 0, 0.5601], ["Te", "4i", 0.1601, 0, 0.1777], ["Te", "4i", 0.3866, 0, 0.0476], ["Te", "4i", 0.4906, 0, 0.3187]], "relaxed_in": "r²SCAN+rVV10", "starting_structure": "a guess, made by putting other elements into another crystal's structure, and relaxing or resizing it with learned potentials"}, "values": {"electron_mass_mₑ": 0.5, "electron_masses_by_direction_mₑ": {"along b": 0.34, "at 9° from [10−1]": 0.52, "at 18° from [101]": 0.85}, "electron_density_of_states_mass_mₑ": 1.1, "effective_density_of_conduction_states_at_300_K_per_cm3": 2.7e+19, "distance_to_the_next_conduction_band_of_its_spin_eV": 0.03, "hole_mass_mₑ": 0.78, "hole_masses_by_direction_mₑ": {"along b": 0.41, "at 5° from a": 0.93, "at 5° from the normal to the ab plane": 3.3}, "hole_density_of_states_mass_mₑ": 1.7, "effective_density_of_valence_states_at_300_K_per_cm3": 5.6e+19, "distance_to_the_next_valence_band_of_its_spin_eV": 0.06}, "ground_state": {"method": "r²SCAN+rVV10", "program": "dft", "energy_above_hull_meV_per_atom": 15, "magnetic_order": "antiferromagnetic"}, "notes_on_the_results": {"notes": ["The magnetic cell is twice as large as the crystal's primitive cell. That folds the bands, so the next band can be the same one, brought from another wavevector.", "The remaining notes are on the crystal's structure and ground state.", "Another structure of this formula, one built by analogy in space group R-3m, lies 7 meV per atom below the crystal."]}, "run_times": {"this_property": ["r²SCAN+rVV10 single point with band energies, 7 runs (28 atoms, 60 k-points, spin-polarised): from 43 s (bands at 1 k-point) to 6.4 min (bands at 320 k-points) on 16 vCPUs, summing to 24 min.", "BoltzTraP2, band interpolation and Boltzmann transport (28 atoms, 22 bands, 696 irreducible k-points): 21 s on 4 vCPUs (AMD EPYC).", "Together these used 6.3 vCPU-hours."]}}